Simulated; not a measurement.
{"material": "P4₂/nmc Nb₄O₅(100) on Pm-3m LaAlO₃(110)", "family": "metals on semiconductors and insulators", "design": {"substrate": "LaAlO3 Pm-3m", "film": "Nb4O5", "fit": 1}, "method": "One abrupt interface between two stoichiometric slabs in vacuum, at 0 K, with the film strained to the substrate. Indices are on the axes of each space group's standard setting. Each crystal was relaxed beforehand in r²SCAN+rVV10 in VASP. The learned potential PET-MAD ranked its faces and endings, and with D3 chose the arrangement, and but for magnetic metals and some other magnets set the film's thinning and inner displacements and each slab's far face, which DFT holds as they are. r²SCAN+rVV10 in our DFT code (PAW, 480 eV, dipole correction) relaxed up to 6 Å on each side of the interface, and the same atoms of each slab alone, for up to three pairs of endings. The values are those of the pair with the highest work of separation less the cost of its two cuts, which is the potential's less what the bare slabs gain in DFT. Band edges are those of the unstrained bulk crystals in HSE06, plus any spin–orbit shift from r²SCAN in VASP, lined up by the atoms' potentials in each slab's middle, and followed to the interface along any field there.", "check_against_measurements": {"summary": "The barriers were compared with published measurements on 249 pairs, whatever face was measured and with a pair's two barriers related by its measured gap, and were 0.45 eV off for electrons and 0.53 for holes (root mean square), with the largest misses on wide gaps. Their differences between two substrates under one metal beat predicting none, though for electrons only narrowly without the gaps of over 5 eV, but those between two metals on one substrate didn't: they were 0.44 eV off against 0.38, though 70% of those measured at 0.2 eV or more had the right sign. The works were compared with those of 62 pairs, mostly from liquid drops on ceramics or glass and then raised by 28% (the median by which the solid metals' calculated surface energies exceed their liquids' measured surface tensions), and were 0.76 J/m² too high on average, most of all on nitrides, SiC and diamond, and their differences were worse than predicting none (1.04 against 0.54 J/m²). The dipole is unchecked. Where two metals' barriers were calculated to differ by 0.65 eV or more, the measured difference was typically a third of that, so a ranking of metals is the calculation's, and may not hold in real contacts. The 25 electron barriers that were calculated at 0.6 eV or less, with 1.5 eV or more for holes, were 0.5 eV too low on average. About a fifth of the library was added after this comparison: most of its magnets, ordered alloys and semimetals, every crystal of over 24 atoms, and those with Pr, Nd or a noble gas. Eleven electron barriers with those metals, seven of them Cr's, were then 0.77 eV off, or 0.43 without Cr on BN, which was 2.2 eV too low. Three more were stopped unfinished.", "properties": {"electron barrier": {"bar": "missed, with an error in a change of substrate of 0.63 eV, against a bar of 0.40 and 1.31 for predicting no change", "least_change_taken_as_resolved": "0.65 eV"}, "hole barrier": {"bar": "missed, with an error in a change of substrate of 0.80 eV, against a bar of 0.40 and 1.71 for predicting no change", "least_change_taken_as_resolved": "0.8 eV"}}, "failed": {"a barrier's change between two metals on one substrate": "an error of 0.44 eV, against a bar of 0.40 and 0.38 for predicting no change", "work of separation": "an error in a change of 1.04 J/m², against a bar of 0.45 and 0.54 for predicting no change"}}, "known_limit": "Against measurements of liquid metals on crystals with a gap, this method's works of separation did worse than predicting no change. They are those of ideal, clean faces, and can be many times the measured ones, above all on diamond, SiC and nitrides.", "warnings": ["Nothing tests how far the two crystals would react in time, or whether this interface could be grown. Other faces, endings or oxygen contents can give very different values."], "caution": "Some of these results are doubtful; see the notes after them.", "substrate": {"formula": "LaAlO3", "space_group": "Pm-3m", "lattice_lengths_A": [3.775, 3.775, 3.775], "face": "(110)", "cells_in_the_ending": 1, "outer_planes_before_relaxing": "O, LaAlO at 1.3 Å, O₂ at 2.7 Å (the cut goes through a plane of O₂, and leaves it partly filled, with O)", "on_the_relaxed_bare_face": "each element's outermost atom lies at a depth of 0.0 Å for O, 0.9 Å for La and 1.1 Å for Al", "hse06_gap_eV": 4.87, "r2scan_rvv10_gap_without_spin_orbit_coupling_eV": 4.0, "spin_orbit_coupling_included": true, "bare_ionisation_energy_eV": 7.39, "bare_electron_affinity_eV": 2.52}, "film": {"formula": "Nb4O5", "space_group": "P4_2/nmc", "lattice_lengths_A": [6.645, 6.645, 4.8], "face": "(100)", "cells_in_the_ending": 1, "outer_planes_before_relaxing": "Nb₂O, NbO₂ at 1.4 Å, NbO₂ at 1.9 Å", "on_the_relaxed_bare_face": "each element's outermost atom lies at a depth of 0.0 Å for O and 1.2 Å for Nb", "note": "The lattice lengths are the unstrained crystal's, and the bare levels the strained film's.", "bare_work_function_eV": 4.35}, "fit": "2 cells of Nb₄O₅(100) on 3 of LaAlO₃(110), with [010] along [1-11], in 60.5 Å² and 177 atoms; the film is strained by −1.6% and −3.7% in the plane and +2.6% along its normal", "values": {"electron_barrier_eV": 1.18, "hole_barrier_eV": 3.68, "work_of_separation_J_per_m2": 2.14, "shortest_distance_across_A": 1.86, "interface_dipole_eV": 0.65}, "standard_errors": {}, "definitions": {"electron_barrier_eV": "The substrate's conduction edge less the Fermi level.", "hole_barrier_eV": "The Fermi level less the substrate's valence edge.", "work_of_separation_J_per_m2": "The energy to part the interface into two relaxed slabs, with the film still strained.", "shortest_distance_across_A": "The shortest distance between an atom of the substrate and one of the film.", "interface_dipole_eV": "How far joining raises the film's levels against the substrate's, from where a common vacuum level puts them."}, "search": ["the learned potential PET-MAD, with D3's dispersion, relaxed 48 placings of 3 pairs of endings, and has a work of separation of 2.30 J/m² for this one", "LaAlO₃ ends, before relaxing and in one cell of its face, in O, LaAlO at 1.3 Å, O₂ at 2.7 Å (the cut goes through a plane of O₂, and leaves it partly filled, with O)", "Nb₄O₅ ends, before relaxing and in one cell of its face, in Nb₂O, NbO₂ at 1.4 Å, NbO₂ at 1.9 Å"], "other_endings": ["in the same DFT with Nb₄O₅ ending in NbO₂, NbO₂ at 0.6 Å, Nb₂O at 2.0 Å, which ranks 0.39 J/m² behind: electron barrier 0.46 eV, hole barrier 4.40 eV, dipole +0.13 eV and work of separation 1.81 J/m², with a bare work function of 3.12 eV for Nb₄O₅ and Nb–O nearest across (its joined cell's furthest atom, of O, moved 2.50 Å; less sure, for a rearranged joined cell)", "in the same DFT with Nb₄O₅ ending in NbO₂, Nb₂O at 1.4 Å, NbO₂ at 2.8 Å, which ranks 0.70 J/m² behind: electron barrier 1.42 eV, hole barrier 3.45 eV, dipole −0.17 eV and work of separation 1.45 J/m², with a bare work function of 3.78 eV for Nb₄O₅ and Nb–O nearest across (its joined cell's furthest atom, of O, moved 2.20 Å; less sure, for a rearranged joined cell and a rearranged bare slab)"], "bonding": "shortest distance across 1.86 Å (O–Al, the film's atom first); contacts within 1.17 times their covalent radii and 0.7 Å of both atoms' shortest: O–Al 1.7 per nm² at 1.86 Å, Nb–O 9.9 per nm² at 1.97–2.50 Å, O–La 3.3 per nm² at 2.40–2.56 Å", "structure": {"cell_A": [[3.775, 5.338, 0.0], [-7.55, 5.338, 0.0], [0.0, 0.0, 46.08]], "symbols": "O La Al O O O La Al O O O La Al O O O La Al O O O La Al O O O La Al O O O La Al O O O La Al O O O La Al O O O La Al O O O La Al O O O La Al O O O La Al O O O La Al O O O La Al O O O La Al O O O La Al O O O La Al O O O La Al O O O La Al O O O La Al O O Nb O O O O Nb Nb Nb O Nb O O O O Nb Nb Nb O Nb O O O O Nb Nb Nb O Nb O O O O Nb Nb Nb O Nb O O O O Nb Nb Nb O Nb O O O O Nb Nb Nb O Nb O O O O Nb Nb Nb O Nb O O O O Nb Nb Nb O", "substrate_atoms": 105, "positions_from_the_learned_potential_A": [[-5.66, 4.32, 7.07], [-3.77, 10.61, 8.03], [-1.89, 8.16, 8.14], [-3.77, 7.87, 7.97], [-1.89, 6.62, 9.28], [-1.89, 9.23, 9.6], [-3.78, 7.99, 10.78], [-5.66, 5.34, 10.75], [0.0, 0.02, 10.75], [-5.66, 4.06, 12.16], [-1.89, 6.72, 12.05], [-3.77, 5.34, 13.43], [-1.89, 8.01, 13.43], [-3.77, 8.01, 13.43], [-1.89, 6.67, 14.76], [-5.66, 4.0, 14.76], [-3.77, 8.01, 16.1], [-1.89, 5.34, 16.1], [-3.77, 5.34, 16.1], [-1.89, 9.34, 17.43], [-1.89, 6.67, 17.43], [-3.77, 5.34, 18.77], [-1.89, 8.01, 18.77], [-3.77, 8.01, 18.77], [-1.9, 6.68, 20.1], [-1.89, 9.34, 20.1], [-3.79, 8.05, 21.39], [-1.86, 5.34, 21.42], [-3.78, 5.28, 21.43], [-1.86, 9.32, 22.75], [-2.05, 6.66, 22.72], [-3.71, 5.42, 23.95], [-1.86, 7.97, 24.03], [-3.78, 8.09, 24.15], [-5.33, 4.02, 25.32], [1.89, 4.32, 7.07], [0.0, 5.28, 8.03], [1.89, 2.82, 8.14], [0.0, 2.53, 7.97], [-5.66, 6.62, 9.28], [1.89, 3.9, 9.6], [-0.0, 2.65, 10.78], [1.89, 5.34, 10.75], [0.0, 5.36, 10.75], [1.89, 4.06, 12.16], [-5.66, 6.72, 12.05], [0.0, 0.0, 13.43], [1.89, 2.67, 13.43], [0.0, 2.67, 13.43], [-5.66, 6.67, 14.76], [1.89, 4.0, 14.76], [0.0, 2.67, 16.1], [-5.66, 5.34, 16.1], [0.0, 0.0, 16.1], [1.89, 4.0, 17.43], [-5.66, 6.67, 17.43], [0.0, 0.0, 18.77], [-5.66, 8.01, 18.77], [0.0, 2.67, 18.77], [-5.66, 6.7, 20.17], [1.87, 4.04, 20.09], [0.01, 2.68, 21.37], [-5.67, 5.32, 21.45], [-3.76, 10.63, 21.45], [1.74, 3.92, 22.68], [-5.61, 6.64, 22.94], [-7.34, 5.37, 24.29], [1.99, 2.91, 24.1], [0.41, 2.42, 24.82], [2.0, 4.48, 25.2], [-1.89, 4.32, 7.07], [-3.77, 5.28, 8.03], [-1.89, 2.82, 8.14], [0.0, 7.87, 7.97], [1.89, 6.62, 9.28], [-1.89, 3.9, 9.6], [-0.0, 7.99, 10.78], [-1.89, 5.34, 10.75], [-3.77, 5.36, 10.75], [-1.89, 4.06, 12.16], [-1.89, 1.38, 12.05], [0.0, 5.34, 13.43], [-1.89, 2.67, 13.43], [-3.77, 2.67, 13.43], [-1.89, 1.33, 14.76], [-1.89, 4.0, 14.76], [-0.0, 8.01, 16.1], [1.89, 5.34, 16.1], [0.0, 5.34, 16.1], [-1.89, 4.0, 17.43], [-1.89, 1.33, 17.43], [0.0, 5.34, 18.77], [-1.89, 2.67, 18.77], [-0.0, 8.01, 18.77], [-1.87, 1.37, 20.18], [-1.85, 4.0, 20.13], [-0.06, 7.98, 21.36], [1.89, 5.35, 21.51], [0.0, 5.43, 21.47], [-1.82, 3.98, 22.85], [-1.58, 1.29, 22.99], [-0.27, 5.2, 24.5], [-2.11, 2.6, 24.06], [-0.05, 7.71, 23.85], [-1.96, 3.62, 25.48], [-3.06, 2.55, 38.69], [2.78, 4.27, 39.01], [1.04, 1.8, 39.01], [1.11, 5.96, 38.42], [-1.12, 2.82, 38.42], [-0.8, 4.95, 38.33], [0.32, 2.52, 37.05], [1.86, 4.71, 37.06], [0.05, 0.35, 36.96], [-0.78, 4.94, 35.67], [1.08, 5.92, 35.57], [-1.08, 2.86, 35.57], [2.67, 4.21, 35.08], [1.06, 1.93, 35.08], [-3.01, 2.51, 34.93], [-0.35, 2.29, 33.62], [1.86, 5.42, 33.62], [-0.05, 4.43, 33.62], [-3.02, 2.52, 32.24], [2.67, 4.19, 32.17], [1.08, 1.94, 32.17], [1.09, 5.92, 31.69], [-1.08, 2.84, 31.67], [-0.75, 4.92, 31.63], [0.32, 2.5, 30.19], [1.89, 4.72, 30.24], [0.09, 0.35, 30.19], [-0.75, 4.95, 28.85], [1.07, 6.0, 28.87], [-1.12, 2.9, 28.79], [2.67, 4.22, 28.3], [1.05, 1.98, 28.11], [-3.03, 2.57, 28.16], [-0.49, 2.42, 26.75], [1.88, 5.45, 26.94], [0.0, 4.57, 26.9], [-6.84, 5.22, 38.69], [-0.99, 6.94, 39.01], [-2.73, 4.47, 39.01], [-2.66, 8.63, 38.42], [-4.89, 5.49, 38.42], [-4.58, 7.62, 38.33], [-3.46, 5.19, 37.05], [-1.91, 7.38, 37.06], [-3.73, 3.02, 36.96], [-4.55, 7.61, 35.67], [-2.69, 8.59, 35.57], [-4.86, 5.53, 35.57], [-1.11, 6.88, 35.08], [-2.71, 4.6, 35.08], [-6.78, 5.18, 34.93], [-4.13, 4.96, 33.62], [-1.92, 8.09, 33.62], [-3.83, 7.1, 33.62], [-6.8, 5.19, 32.24], [-1.1, 6.86, 32.17], [-2.7, 4.61, 32.17], [-2.68, 8.58, 31.68], [-4.85, 5.51, 31.67], [-4.54, 7.59, 31.59], [-3.41, 5.16, 30.22], [-1.86, 7.37, 30.23], [-3.64, 2.97, 30.15], [-4.56, 7.6, 28.92], [-2.74, 8.63, 28.87], [-4.9, 5.56, 28.81], [-1.1, 6.89, 28.25], [-2.7, 4.64, 28.21], [-6.87, 5.27, 28.17], [-4.34, 4.76, 26.99], [-2.06, 8.04, 26.96], [-1.99, 6.69, 25.39]], "relaxed_positions_A": [[-5.66, 4.32, 7.07], [-3.77, 10.61, 8.03], [-1.89, 8.16, 8.14], [-3.77, 7.87, 7.97], [-1.89, 6.62, 9.28], [-1.89, 9.23, 9.6], [-3.78, 7.99, 10.78], [-5.66, 5.34, 10.75], [0.0, 0.02, 10.75], [-5.66, 4.06, 12.16], [-1.89, 6.72, 12.05], [-3.77, 5.34, 13.43], [-1.89, 8.01, 13.43], [-3.77, 8.01, 13.43], [-1.89, 6.67, 14.76], [-5.66, 4.0, 14.76], [-3.77, 8.01, 16.1], [-1.89, 5.34, 16.1], [-3.77, 5.34, 16.1], [-1.89, 9.34, 17.43], [-1.89, 6.67, 17.43], [-3.77, 5.34, 18.77], [-1.89, 8.01, 18.77], [-3.77, 8.01, 18.77], [-1.92, 6.68, 20.1], [-1.88, 9.36, 20.07], [-3.78, 8.04, 21.43], [-1.86, 5.34, 21.44], [-3.78, 5.3, 21.47], [-1.9, 9.29, 22.71], [-1.99, 6.66, 22.75], [-3.71, 5.41, 24.01], [-1.85, 8.01, 24.06], [-3.83, 8.03, 24.08], [-5.38, 4.09, 25.27], [1.89, 4.32, 7.07], [0.0, 5.28, 8.03], [1.89, 2.82, 8.14], [0.0, 2.53, 7.97], [-5.66, 6.62, 9.28], [1.89, 3.9, 9.6], [-0.0, 2.65, 10.78], [1.89, 5.34, 10.75], [0.0, 5.36, 10.75], [1.89, 4.06, 12.16], [-5.66, 6.72, 12.05], [0.0, 0.0, 13.43], [1.89, 2.67, 13.43], [0.0, 2.67, 13.43], [-5.66, 6.67, 14.76], [1.89, 4.0, 14.76], [0.0, 2.67, 16.1], [-5.66, 5.34, 16.1], [0.0, 0.0, 16.1], [1.89, 4.0, 17.43], [-5.66, 6.67, 17.43], [0.0, 0.0, 18.77], [-5.66, 8.01, 18.77], [0.0, 2.67, 18.77], [-5.65, 6.7, 20.17], [1.87, 4.04, 20.06], [-0.01, 2.68, 21.4], [-5.68, 5.31, 21.45], [-3.77, 10.63, 21.41], [1.75, 3.93, 22.65], [-5.7, 6.64, 22.96], [-7.44, 5.33, 24.22], [1.9, 2.87, 24.07], [0.14, 2.53, 24.65], [1.97, 4.35, 25.21], [-1.89, 4.32, 7.07], [-3.77, 5.28, 8.03], [-1.89, 2.82, 8.14], [0.0, 7.87, 7.97], [1.89, 6.62, 9.28], [-1.89, 3.9, 9.6], [-0.0, 7.99, 10.78], [-1.89, 5.34, 10.75], [-3.77, 5.36, 10.75], [-1.89, 4.06, 12.16], [-1.89, 1.38, 12.05], [0.0, 5.34, 13.43], [-1.89, 2.67, 13.43], [-3.77, 2.67, 13.43], [-1.89, 1.33, 14.76], [-1.89, 4.0, 14.76], [0.0, 8.01, 16.1], [1.89, 5.34, 16.1], [0.0, 5.34, 16.1], [-1.89, 4.0, 17.43], [-1.89, 1.33, 17.43], [0.0, 5.34, 18.77], [-1.89, 2.67, 18.77], [0.0, 8.01, 18.77], [-1.86, 1.37, 20.15], [-1.87, 4.02, 20.11], [-0.03, 7.96, 21.42], [1.88, 5.35, 21.48], [0.01, 5.44, 21.4], [-1.75, 3.99, 22.82], [-1.65, 1.29, 22.92], [-0.26, 5.3, 24.54], [-2.0, 2.66, 24.09], [0.01, 7.78, 23.86], [-2.12, 3.82, 25.46], [-2.98, 2.47, 38.79], [2.87, 4.19, 39.12], [1.12, 1.73, 39.11], [1.2, 5.89, 38.52], [-1.03, 2.74, 38.52], [-0.72, 4.88, 38.44], [0.4, 2.45, 37.16], [1.95, 4.63, 37.16], [0.13, 0.27, 37.06], [-0.69, 4.86, 35.77], [1.16, 5.84, 35.67], [-1.0, 2.78, 35.67], [2.75, 4.13, 35.18], [1.14, 1.85, 35.18], [-2.93, 2.44, 35.04], [-0.27, 2.21, 33.72], [1.94, 5.34, 33.72], [0.03, 4.35, 33.72], [-2.94, 2.45, 32.35], [2.75, 4.12, 32.27], [1.16, 1.86, 32.27], [1.17, 5.85, 31.79], [-0.99, 2.77, 31.77], [-0.69, 4.86, 31.71], [0.4, 2.43, 30.31], [1.97, 4.62, 30.36], [0.2, 0.28, 30.26], [-0.66, 4.86, 28.94], [1.17, 5.85, 28.9], [-0.98, 2.77, 28.89], [2.8, 4.2, 28.51], [1.19, 1.92, 28.04], [-2.95, 2.44, 28.32], [-0.58, 2.39, 26.81], [2.03, 5.2, 26.99], [0.06, 4.5, 26.95], [-6.75, 5.14, 38.79], [-0.91, 6.86, 39.12], [-2.65, 4.4, 39.11], [-2.58, 8.56, 38.52], [-4.81, 5.41, 38.52], [-4.49, 7.55, 38.44], [-3.37, 5.12, 37.16], [-1.83, 7.3, 37.16], [-3.64, 2.94, 37.06], [-4.47, 7.53, 35.77], [-2.61, 8.51, 35.67], [-4.77, 5.45, 35.67], [-1.02, 6.8, 35.18], [-2.63, 4.52, 35.18], [-6.7, 5.11, 35.04], [-4.04, 4.88, 33.72], [-1.83, 8.01, 33.72], [-3.74, 7.02, 33.72], [-6.71, 5.12, 32.35], [-1.02, 6.79, 32.27], [-2.61, 4.53, 32.27], [-2.61, 8.51, 31.77], [-4.78, 5.44, 31.75], [-4.46, 7.51, 31.67], [-3.35, 5.11, 30.3], [-1.79, 7.3, 30.33], [-3.59, 2.92, 30.3], [-4.44, 7.56, 28.94], [-2.61, 8.6, 28.95], [-4.69, 5.52, 28.71], [-1.05, 6.78, 28.36], [-2.56, 4.53, 28.41], [-6.71, 5.27, 28.26], [-3.99, 4.49, 26.94], [-1.92, 8.1, 27.04], [-1.95, 6.76, 25.43]], "largest_force_eV_per_A": 0.055}, "notes_on_the_results": {"warnings": ["LaAlO₃'s bare levels, and so the dipole, are those of its partly filled plane, and may be far from a real surface's. So may the line-up, where the crystals hardly bond.", "The joined cell has rearranged, moving an atom of O in Nb₄O₅ by 2.3 Å, and another search could end elsewhere.", "The crystals have begun to react or mix, and the values include that. These atoms have lost at least half of their shortest bonds to their own crystal, and are bonded to the other: 1 O of Nb₄O₅ (from Nb to Al).", "Alone, the slab of Nb₄O₅ has rearranged, moving an atom of O by 1.4 Å. Its bare levels are that slab's, and the work is measured against it."]}, "run_times": ["structure search with the learned potential PET-MAD and D3 (177 atoms): 753 s on 16 vCPUs (AMD EPYC).", "r²SCAN+rVV10 potentials and edges of a bulk crystal in our DFT code (5 atoms): 4 s on 16 vCPUs (AMD EPYC).", "HSE06 band edges of a bulk crystal in our DFT code (5 atoms): 5 s on 16 vCPUs (AMD EPYC).", "r²SCAN+rVV10 relaxation of a slab in our DFT code, 8 runs (72 to 177 atoms): 110 to 2,107 s each on 16 vCPUs (AMD EPYC, Intel Xeon).", "r²SCAN+rVV10 single point of a slab in our DFT code, 3 runs (177 atoms): 217 to 240 s each on 60 vCPUs (Intel Xeon).", "r²SCAN+rVV10 single point of a slab in our DFT code, 4 runs (72 to 105 atoms): 60 to 131 s each on 16 vCPUs (AMD EPYC)."]}